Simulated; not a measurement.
{"material": "Cmcm TlI(010) on Fm-3m Cs₂PtCl₆(110)", "family": "junctions of semiconductors and insulators", "design": {"substrate": "Cs2PtCl6", "film": "TlI", "fit": 1}, "method": "One abrupt interface between two stoichiometric slabs in vacuum, at 0 K, with the film strained to the substrate. Indices are on the axes of each space group's standard setting. Each crystal was relaxed beforehand in r²SCAN+rVV10 in VASP. The learned potential PET-MAD ranked its faces and endings, and with D3 chose the arrangement, and but for magnetic metals and some other magnets set the film's thinning and inner displacements and each slab's far face, which DFT holds as they are. r²SCAN+rVV10 in our DFT code (PAW, 480 eV, dipole correction) relaxed up to 6 Å on each side of the interface, and the same atoms of each slab alone, for up to three pairs of endings. The values are those of the pair with the highest work of separation less the cost of its two cuts, which is the potential's less what the bare slabs gain in DFT. Band edges are those of the unstrained bulk crystals in HSE06, plus any spin–orbit shift, lined up by the atoms' potentials in each slab's middle, and followed to the interface along any field there. The spin–orbit shifts of TlI are HSE06's own, on that build. They're how far the whole zone's edges move, against the mean potential, when the coupling is turned on. The spin–orbit shifts of Cs₂PtCl₆ are from r²SCAN in VASP.", "check_against_measurements": {"summary": "The valence offsets were compared with published measurements on 103 pairs, whatever face was measured, and the conduction offsets on 40, many of them derived from measured gaps. They were 0.91 and 0.93 eV off (root mean square). Half of the valence offsets were within 0.38 eV, but 19 missed by over 1 eV, and the worst by 3.9 eV. Sorted afterwards, those with a face that is said to be made neutral by a partly filled plane, or with a warning of a field, did no better than predicting no change, and those with a gap of over 6 eV were about 1.2 eV off. The work and the dipole are unchecked. About a fifth of the library was added after this comparison: most of its magnets, ordered alloys and semimetals, every crystal of over 24 atoms, and those with Pr, Nd or a noble gas.", "properties": {"valence offset": {"bar": "missed, with a mean error in a change of 0.92 eV, against a bar of 0.35 and 1.76 for predicting no change", "least_change_taken_as_resolved": "0.95 eV"}, "conduction offset": {"bar": "missed, with a mean error in a change of 0.70 eV, against a bar of 0.35 and 1.42 for predicting no change", "least_change_taken_as_resolved": "0.95 eV"}}}, "known_limit": "Our DFT code often warns that a k-mesh, which is shifted off Γ, lacks the crystal's symmetry. For 107 bulk crystals with that warning, the HSE06 gaps were within 0.1 eV of VASP's. Its effect on the slabs is untested.", "warnings": ["Nothing tests how far the two crystals would react in time, or whether this interface could be grown. Other faces, endings or oxygen contents can give very different values."], "caution": "Some of these results are doubtful; see the notes after them.", "substrate": {"formula": "Cs2PtCl6", "space_group": "Fm-3m", "lattice_lengths_A": [10.153, 10.153, 10.153], "face": "(110)", "cells_in_the_ending": 1, "outer_planes_before_relaxing": "Cl₂, Cs₂PtCl₂ at 1.7 Å (the cut goes through a plane of Cl₄, and leaves it partly filled, with Cl₂)", "on_the_relaxed_bare_face": "each element's outermost atom lies at a depth of 0.0 Å for Cl, 1.6 Å for Pt and 1.6 Å for Cs", "hse06_gap_eV": 3.15, "r2scan_rvv10_gap_without_spin_orbit_coupling_eV": 2.18, "spin_orbit_coupling_included": true, "bare_ionisation_energy_eV": 7.84, "bare_electron_affinity_eV": 4.69}, "film": {"formula": "TlI", "space_group": "Cmcm", "lattice_lengths_A": [4.593, 12.852, 5.215], "face": "(010)", "cells_in_the_ending": 1, "outer_planes_before_relaxing": "Tl, I at 0.4 Å", "on_the_relaxed_bare_face": "each element's outermost atom lies at a depth of 0.0 Å for Tl and 0.3 Å for I", "note": "The lattice lengths are the unstrained crystal's, and the bare levels the strained film's.", "hse06_gap_eV": 2.14, "r2scan_rvv10_gap_without_spin_orbit_coupling_eV": 2.4, "spin_orbit_coupling_included": true, "bare_ionisation_energy_eV": 5.32, "bare_electron_affinity_eV": 3.18}, "fit": "6 cells of TlI(010) on 2 of Cs₂PtCl₆(110), with [001] along [001], in 145.8 Å² and 180 atoms; the film is strained by +4.2% and −2.7% in the plane and −0.1% along its normal", "values": {"valence_offset_eV": 2.36, "conduction_offset_eV": 1.35, "work_of_separation_J_per_m2": 0.17, "shortest_distance_across_A": 3.29, "interface_dipole_eV": -0.16, "alignment": "staggered (type II), with the lower conduction edge in Cs₂PtCl₆ and the higher valence edge in TlI"}, "standard_errors": {}, "definitions": {"valence_offset_eV": "The film's valence edge less the substrate's.", "conduction_offset_eV": "The film's conduction edge less the substrate's.", "work_of_separation_J_per_m2": "The energy to part the interface into two relaxed slabs, with the film still strained.", "shortest_distance_across_A": "The shortest distance between an atom of the substrate and one of the film.", "interface_dipole_eV": "How far joining raises the film's levels against the substrate's, from where a common vacuum level puts them."}, "search": ["the learned potential PET-MAD, with D3's dispersion, relaxed 32 placings, and has a work of separation of 0.20 J/m² for this one", "Cs₂PtCl₆ ends, before relaxing and in one cell of its face, in Cl₂, Cs₂PtCl₂ at 1.7 Å (the cut goes through a plane of Cl₄, and leaves it partly filled, with Cl₂)", "TlI ends, before relaxing and in one cell of its face, in Tl, I at 0.4 Å"], "other_endings": [], "bonding": "shortest distance across 3.29 Å (I–Cl, the film's atom first); contacts within 1.17 times their covalent radii and 0.7 Å of both atoms' shortest: none", "structure": {"cell_A": [[0.0, 10.153, 0.0], [-14.358, 0.0, 0.0], [0.0, 0.0, 53.76]], "symbols": "Cl Cl Cs Cs Pt Cl Cl Cl Cl Cl Cl Cs Cs Pt Cl Cl Cl Cl Cl Cl Cs Cs Pt Cl Cl Cl Cl Cl Cl Cs Cs Pt Cl Cl Cl Cl Cl Cl Cs Cs Pt Cl Cl Cl Cl Cl Cl Cs Cs Pt Cl Cl Cl Cl Cl Cl Cs Cs Pt Cl Cl Cl Cl Cl Cl Cs Cs Pt Cl Cl Cl Cl Cl Cl Cs Cs Pt Cl Cl Cl Cl Cl Cl Cs Cs Pt Cl Cl Cl Cl Cl Cl Cs Cs Pt Cl Cl Cl Cl Cl Cl Cs Cs Pt Cl Cl Cl Cl Tl I I Tl Tl I I Tl Tl I I Tl Tl I I Tl Tl I I Tl Tl I I Tl Tl I I Tl Tl I I Tl Tl I I Tl Tl I I Tl Tl I I Tl Tl I I Tl Tl I I Tl Tl I I Tl Tl I I Tl Tl I I Tl Tl I I Tl Tl I I Tl", "substrate_atoms": 108, "positions_from_the_learned_potential_A": [[-5.25, 5.07, 6.74], [-1.94, 5.07, 6.73], [-7.18, 7.52, 8.4], [-7.18, 2.63, 8.4], [-3.59, 5.08, 8.38], [-3.59, 2.73, 8.38], [-3.59, 7.42, 8.37], [-1.93, 5.07, 10.04], [-5.25, 5.07, 10.05], [-1.64, 10.15, 10.29], [-5.53, 10.15, 10.29], [-3.59, 2.55, 11.97], [-3.59, 7.6, 11.97], [-7.18, 0.0, 11.96], [-7.18, 7.82, 11.96], [-7.18, 2.34, 11.96], [-5.53, 10.15, 13.62], [-1.65, 10.15, 13.62], [-5.24, 5.08, 13.9], [-1.94, 5.08, 13.9], [-7.18, 7.61, 15.55], [-7.18, 2.54, 15.55], [-3.59, 5.08, 15.55], [-3.59, 2.74, 15.55], [-3.59, 7.42, 15.55], [-1.94, 5.08, 17.21], [-5.24, 5.08, 17.21], [-1.65, 10.15, 17.49], [-5.53, 10.15, 17.49], [-3.59, 2.54, 19.14], [-3.59, 7.61, 19.14], [-7.18, 0.0, 19.14], [-7.18, 7.81, 19.14], [-7.18, 2.34, 19.14], [-5.53, 0.0, 20.8], [-1.65, 0.0, 20.8], [-5.24, 5.08, 21.08], [-1.94, 5.08, 21.08], [-7.18, 7.62, 22.69], [-7.18, 2.53, 22.69], [-3.59, 5.08, 22.74], [-3.59, 2.74, 22.74], [-3.59, 7.42, 22.74], [-1.93, 5.08, 24.41], [-5.24, 5.08, 24.41], [-1.67, 0.0, 24.59], [-5.53, 10.15, 24.71], [-3.58, 2.52, 26.23], [-3.56, 7.64, 26.23], [-7.17, 10.15, 26.38], [-7.17, 7.8, 26.42], [-7.18, 2.34, 26.42], [-5.45, 10.14, 27.98], [-1.63, 0.01, 27.89], [-12.42, 5.07, 6.74], [-9.12, 5.07, 6.73], [-14.36, 7.52, 8.4], [-14.35, 2.63, 8.4], [-10.77, 5.08, 8.38], [-10.77, 2.73, 8.38], [-10.77, 7.42, 8.37], [-9.11, 5.07, 10.04], [-12.42, 5.07, 10.05], [-8.82, 10.15, 10.29], [-12.71, 10.15, 10.29], [-10.77, 2.55, 11.97], [-10.77, 7.6, 11.97], [-14.36, 0.0, 11.96], [-14.36, 7.82, 11.96], [-14.36, 2.34, 11.96], [-12.7, 10.15, 13.62], [-8.83, 10.15, 13.62], [-12.42, 5.08, 13.9], [-9.12, 5.08, 13.9], [0.0, 7.61, 15.55], [0.0, 2.54, 15.55], [-10.77, 5.08, 15.55], [-10.77, 2.74, 15.55], [-10.77, 7.42, 15.55], [-9.12, 5.08, 17.21], [-12.42, 5.08, 17.21], [-8.83, 10.15, 17.49], [-12.7, 10.15, 17.49], [-10.77, 2.54, 19.14], [-10.77, 7.61, 19.14], [0.0, 0.0, 19.14], [0.0, 7.81, 19.14], [0.0, 2.34, 19.14], [-12.7, 0.0, 20.8], [-8.83, 0.0, 20.8], [-12.42, 5.08, 21.08], [-9.12, 5.08, 21.08], [-0.0, 7.61, 22.66], [-14.35, 2.54, 22.65], [-10.77, 5.08, 22.74], [-10.77, 2.74, 22.74], [-10.77, 7.42, 22.74], [-9.11, 5.08, 24.41], [-12.43, 5.08, 24.41], [-8.82, 10.15, 24.71], [-12.68, 0.0, 24.58], [-10.77, 2.52, 26.23], [-10.77, 7.64, 26.23], [-14.35, 0.01, 26.23], [-14.36, 7.82, 26.29], [-14.35, 2.35, 26.28], [-12.71, 0.01, 27.88], [-8.9, 10.14, 27.98], [-11.96, 10.11, 47.03], [-14.35, 7.58, 46.66], [-11.95, 10.13, 43.73], [-14.35, 7.58, 43.36], [-14.34, 10.12, 40.61], [-11.95, 7.58, 40.21], [-9.56, 10.12, 37.31], [-11.95, 7.58, 36.91], [-11.98, 10.12, 34.3], [-14.35, 7.62, 33.69], [-11.76, 10.13, 31.12], [-14.35, 7.84, 30.11], [-11.96, 5.03, 47.03], [-14.35, 2.5, 46.66], [-11.95, 5.05, 43.73], [-14.35, 2.51, 43.36], [-14.34, 5.04, 40.61], [-11.95, 2.5, 40.21], [-9.56, 5.04, 37.31], [-11.95, 2.5, 36.91], [-12.0, 5.04, 33.56], [-14.35, 2.47, 33.7], [-11.92, 5.06, 30.18], [-14.35, 2.26, 30.11], [-2.39, 10.11, 47.03], [-4.78, 7.58, 46.66], [-2.37, 10.13, 43.73], [-4.77, 7.58, 43.36], [-4.77, 10.12, 40.61], [-2.38, 7.58, 40.21], [-14.34, 10.12, 37.31], [-2.38, 7.58, 36.91], [-2.37, 10.12, 34.3], [-4.78, 7.57, 33.83], [-2.57, 10.13, 31.13], [-4.9, 7.68, 30.46], [-2.39, 5.03, 47.03], [-4.78, 2.5, 46.66], [-2.37, 5.05, 43.73], [-4.77, 2.51, 43.36], [-4.77, 5.04, 40.61], [-2.38, 2.5, 40.21], [-14.34, 5.04, 37.31], [-2.38, 2.5, 36.91], [-2.34, 5.04, 33.57], [-4.78, 2.53, 33.84], [-2.41, 5.06, 30.19], [-4.91, 2.41, 30.46], [-7.17, 10.11, 47.03], [-9.57, 7.58, 46.66], [-7.16, 10.13, 43.73], [-9.56, 7.58, 43.36], [-9.56, 10.12, 40.61], [-7.16, 7.58, 40.21], [-4.77, 10.12, 37.31], [-7.16, 7.58, 36.91], [-7.17, 10.12, 34.39], [-9.57, 7.57, 33.83], [-7.17, 10.13, 31.26], [-9.43, 7.68, 30.46], [-7.17, 5.03, 47.03], [-9.57, 2.5, 46.66], [-7.16, 5.05, 43.73], [-9.56, 2.51, 43.36], [-9.56, 5.04, 40.61], [-7.16, 2.5, 40.21], [-4.77, 5.04, 37.31], [-7.16, 2.5, 36.91], [-7.18, 5.05, 34.12], [-9.56, 2.52, 33.84], [-7.16, 5.06, 30.84], [-9.43, 2.42, 30.46]], "relaxed_positions_A": [[-5.25, 5.07, 6.74], [-1.94, 5.07, 6.73], [-7.18, 7.52, 8.4], [-7.18, 2.63, 8.4], [-3.59, 5.08, 8.38], [-3.59, 2.73, 8.38], [-3.59, 7.42, 8.37], [-1.93, 5.07, 10.04], [-5.25, 5.07, 10.05], [-1.64, 10.15, 10.29], [-5.53, 10.15, 10.29], [-3.59, 2.55, 11.97], [-3.59, 7.6, 11.97], [-7.18, 0.0, 11.96], [-7.18, 7.82, 11.96], [-7.18, 2.34, 11.96], [-5.53, 10.15, 13.62], [-1.65, 10.15, 13.62], [-5.24, 5.08, 13.9], [-1.94, 5.08, 13.9], [-7.18, 7.61, 15.55], [-7.18, 2.54, 15.55], [-3.59, 5.08, 15.55], [-3.59, 2.74, 15.55], [-3.59, 7.42, 15.55], [-1.94, 5.08, 17.21], [-5.24, 5.08, 17.21], [-1.65, 10.15, 17.49], [-5.53, 10.15, 17.49], [-3.59, 2.54, 19.14], [-3.59, 7.61, 19.14], [-7.18, 0.0, 19.14], [-7.18, 7.81, 19.14], [-7.18, 2.34, 19.14], [-5.53, 0.0, 20.8], [-1.65, 0.0, 20.8], [-5.24, 5.08, 21.08], [-1.94, 5.08, 21.08], [-7.18, 7.62, 22.74], [-7.18, 2.53, 22.75], [-3.59, 5.08, 22.74], [-3.59, 2.74, 22.74], [-3.59, 7.41, 22.74], [-1.94, 5.08, 24.39], [-5.23, 5.08, 24.4], [-1.7, 0.0, 24.55], [-5.51, 10.15, 24.66], [-3.55, 2.5, 26.32], [-3.55, 7.65, 26.32], [-7.18, 10.15, 26.31], [-7.18, 7.81, 26.34], [-7.18, 2.34, 26.34], [-5.48, 10.15, 27.92], [-1.6, 0.0, 27.87], [-12.42, 5.07, 6.74], [-9.12, 5.07, 6.73], [-14.36, 7.52, 8.4], [-14.35, 2.63, 8.4], [-10.77, 5.08, 8.38], [-10.77, 2.73, 8.38], [-10.77, 7.42, 8.37], [-9.11, 5.07, 10.04], [-12.42, 5.07, 10.05], [-8.82, 10.15, 10.29], [-12.71, 10.15, 10.29], [-10.77, 2.55, 11.97], [-10.77, 7.6, 11.97], [-14.36, 0.0, 11.96], [-14.36, 7.82, 11.96], [-14.36, 2.34, 11.96], [-12.7, 10.15, 13.62], [-8.83, 10.15, 13.62], [-12.42, 5.08, 13.9], [-9.12, 5.08, 13.9], [0.0, 7.61, 15.55], [0.0, 2.54, 15.55], [-10.77, 5.08, 15.55], [-10.77, 2.74, 15.55], [-10.77, 7.42, 15.55], [-9.12, 5.08, 17.21], [-12.42, 5.08, 17.21], [-8.83, 10.15, 17.49], [-12.7, 10.15, 17.49], [-10.77, 2.54, 19.14], [-10.77, 7.61, 19.14], [0.0, 0.0, 19.14], [0.0, 7.81, 19.14], [0.0, 2.34, 19.14], [-12.7, 0.0, 20.8], [-8.83, 0.0, 20.8], [-12.42, 5.08, 21.08], [-9.12, 5.08, 21.08], [0.0, 7.62, 22.71], [-14.36, 2.53, 22.71], [-10.77, 5.08, 22.74], [-10.77, 2.74, 22.74], [-10.77, 7.41, 22.74], [-9.12, 5.08, 24.4], [-12.42, 5.08, 24.39], [-8.84, 10.15, 24.66], [-12.66, 0.0, 24.55], [-10.8, 2.5, 26.33], [-10.8, 7.65, 26.33], [-14.36, 0.0, 26.19], [-14.36, 7.81, 26.24], [-14.36, 2.34, 26.24], [-12.75, 0.0, 27.87], [-8.87, 10.15, 27.92], [-11.96, 10.11, 46.94], [-14.36, 7.58, 46.57], [-11.95, 10.13, 43.64], [-14.35, 7.59, 43.28], [-14.35, 10.12, 40.52], [-11.96, 7.58, 40.13], [-9.56, 10.12, 37.22], [-11.96, 7.59, 36.83], [-11.98, 10.12, 34.24], [-14.35, 7.62, 33.56], [-11.79, 10.13, 31.02], [-14.35, 7.82, 30.18], [-11.96, 5.04, 46.94], [-14.36, 2.5, 46.57], [-11.95, 5.05, 43.64], [-14.35, 2.51, 43.28], [-14.35, 5.05, 40.52], [-11.96, 2.51, 40.13], [-9.56, 5.05, 37.22], [-11.96, 2.51, 36.83], [-12.0, 5.05, 33.64], [-14.35, 2.48, 33.57], [-11.97, 5.05, 30.2], [-14.35, 2.28, 30.19], [-2.39, 10.11, 46.94], [-4.79, 7.58, 46.57], [-2.38, 10.13, 43.64], [-4.78, 7.59, 43.28], [-4.78, 10.12, 40.52], [-2.38, 7.58, 40.13], [-14.35, 10.12, 37.22], [-2.38, 7.59, 36.83], [-2.37, 10.12, 34.25], [-4.77, 7.56, 33.75], [-2.55, 10.13, 31.03], [-4.9, 7.67, 30.48], [-2.39, 5.04, 46.94], [-4.79, 2.5, 46.57], [-2.38, 5.05, 43.64], [-4.78, 2.51, 43.28], [-4.78, 5.05, 40.52], [-2.38, 2.51, 40.13], [-14.35, 5.05, 37.22], [-2.38, 2.51, 36.83], [-2.34, 5.05, 33.64], [-4.77, 2.53, 33.75], [-2.37, 5.05, 30.21], [-4.9, 2.44, 30.48], [-7.18, 10.11, 46.94], [-9.57, 7.58, 46.57], [-7.17, 10.13, 43.64], [-9.57, 7.59, 43.28], [-9.56, 10.12, 40.52], [-7.17, 7.58, 40.13], [-4.78, 10.12, 37.22], [-7.17, 7.59, 36.83], [-7.17, 10.12, 34.36], [-9.57, 7.56, 33.74], [-7.17, 10.13, 31.2], [-9.43, 7.66, 30.48], [-7.18, 5.04, 46.94], [-9.57, 2.5, 46.57], [-7.17, 5.05, 43.64], [-9.57, 2.51, 43.28], [-9.56, 5.05, 40.52], [-7.17, 2.51, 40.13], [-4.78, 5.05, 37.22], [-7.17, 2.51, 36.83], [-7.17, 5.05, 34.11], [-9.57, 2.53, 33.75], [-7.17, 5.05, 30.77], [-9.43, 2.44, 30.48]], "largest_force_eV_per_A": 0.024}, "notes_on_the_results": {"warnings": ["Cs₂PtCl₆'s bare levels, and so the dipole, are those of its partly filled plane, and may be far from a real surface's. So may the line-up, where the crystals hardly bond.", "The comparison with measurements had no search of the whole zone, and took every spin–orbit shift from r²SCAN, so it doesn't test how the edges of TlI are found here."]}, "run_times": ["structure search with the learned potential PET-MAD and D3 (180 atoms): 171 s on 16 vCPUs (Intel Xeon).", "r²SCAN+rVV10 potentials and edges of a bulk crystal in our DFT code, 2 runs (4 to 9 atoms): 6 to 8 s each on 16 vCPUs (AMD EPYC).", "HSE06 band edges of a bulk crystal in our DFT code, 2 runs (4 to 9 atoms): 10 to 13 s each on 16 vCPUs (AMD EPYC).", "r²SCAN+rVV10 relaxation of a slab in our DFT code, 3 runs (72 to 180 atoms): 125 to 828 s each on 16 vCPUs (Intel Xeon).", "r²SCAN+rVV10 single point of a slab in our DFT code, 3 runs (72 to 180 atoms): 45 to 296 s each on 16 vCPUs (Intel Xeon).", "HSE06 band edges of Cs₂PtCl₆, at listed points and over the zone, in our DFT code (9 atoms): 18 s on 16 vCPUs (AMD EPYC).", "HSE06 band edges of TlI, at listed points and over the zone, in our DFT code (4 atoms): 14 s on 16 vCPUs (Intel Xeon).", "HSE06 band edges of TlI over the zone, without and with spin–orbit coupling, each started from r²SCAN, in our DFT code (4 atoms): 87 s on 16 vCPUs (Intel Xeon)."]}